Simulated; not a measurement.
{"material": "P6₃/mmc Cr₂AlC(0001) on Fm-3m KF(100)", "family": "metals on semiconductors and insulators", "design": {"substrate": "KF", "film": "Cr2AlC", "fit": 1}, "method": "One abrupt interface between two stoichiometric slabs in vacuum, at 0 K, with the film strained to the substrate. Indices are on the axes of each space group's standard setting. Each crystal was relaxed beforehand in r²SCAN+rVV10 in VASP. The learned potential PET-MAD ranked its faces and endings, and with D3 chose the arrangement, and but for magnetic metals and some other magnets set the film's thinning and inner displacements and each slab's far face, which DFT holds as they are. r²SCAN+rVV10 in our DFT code (PAW, 480 eV, dipole correction) relaxed up to 6 Å on each side of the interface, and the same atoms of each slab alone, for up to three pairs of endings. The values are those of the pair with the highest work of separation less the cost of its two cuts, which is the potential's less what the bare slabs gain in DFT. Band edges are those of the unstrained bulk crystals in HSE06, plus any spin–orbit shift from r²SCAN in VASP, lined up by the atoms' potentials in each slab's middle, and followed to the interface along any field there.", "check_against_measurements": {"summary": "The barriers were compared with published measurements on 249 pairs, whatever face was measured and with a pair's two barriers related by its measured gap, and were 0.45 eV off for electrons and 0.53 for holes (root mean square), with the largest misses on wide gaps. Their differences between two substrates under one metal beat predicting none, though for electrons only narrowly without the gaps of over 5 eV, but those between two metals on one substrate didn't: they were 0.44 eV off against 0.38, though 70% of those measured at 0.2 eV or more had the right sign. The works were compared with those of 62 pairs, mostly from liquid drops on ceramics or glass and then raised by 28% (the median by which the solid metals' calculated surface energies exceed their liquids' measured surface tensions), and were 0.76 J/m² too high on average, most of all on nitrides, SiC and diamond, and their differences were worse than predicting none (1.04 against 0.54 J/m²). The dipole is unchecked. Where two metals' barriers were calculated to differ by 0.65 eV or more, the measured difference was typically a third of that, so a ranking of metals is the calculation's, and may not hold in real contacts. The 25 electron barriers that were calculated at 0.6 eV or less, with 1.5 eV or more for holes, were 0.5 eV too low on average. About a fifth of the library was added after this comparison: most of its magnets, ordered alloys and semimetals, every crystal of over 24 atoms, and those with Pr, Nd or a noble gas. Eleven electron barriers with those metals, seven of them Cr's, were then 0.77 eV off, or 0.43 without Cr on BN, which was 2.2 eV too low. Three more were stopped unfinished.", "properties": {"electron barrier": {"bar": "missed, with an error in a change of substrate of 0.63 eV, against a bar of 0.40 and 1.31 for predicting no change", "least_change_taken_as_resolved": "0.65 eV"}, "hole barrier": {"bar": "missed, with an error in a change of substrate of 0.80 eV, against a bar of 0.40 and 1.71 for predicting no change", "least_change_taken_as_resolved": "0.8 eV"}}, "failed": {"a barrier's change between two metals on one substrate": "an error of 0.44 eV, against a bar of 0.40 and 0.38 for predicting no change", "work of separation": "an error in a change of 1.04 J/m², against a bar of 0.45 and 0.54 for predicting no change"}}, "known_limit": "Against measurements of liquid metals on crystals with a gap, this method's works of separation did worse than predicting no change. They are those of ideal, clean faces, and can be many times the measured ones, above all on diamond, SiC and nitrides. Our DFT code often warns that a k-mesh, which is shifted off Γ, lacks the crystal's symmetry. For 107 bulk crystals with that warning, the HSE06 gaps were within 0.1 eV of VASP's. Its effect on the slabs is untested.", "warnings": ["Cr₂AlC is taken to have no magnetic order, and so has no spin here, whether or not r²SCAN would give it a moment.", "Nothing tests how far the two crystals would react in time, or whether this interface could be grown. Other faces, endings or oxygen contents can give very different values."], "caution": "Some of these results are doubtful; see the notes after them.", "substrate": {"formula": "KF", "space_group": "Fm-3m", "lattice_lengths_A": [5.277, 5.277, 5.277], "face": "(100)", "cells_in_the_ending": 1, "outer_planes_before_relaxing": "KF, KF at 2.6 Å", "on_the_relaxed_bare_face": "each element's outermost atom lies at a depth of 0.0 Å for K and 0.0 Å for F", "hse06_gap_eV": 8.4, "r2scan_rvv10_gap_without_spin_orbit_coupling_eV": 6.93, "spin_orbit_coupling_included": false, "bare_ionisation_energy_eV": 7.68, "bare_electron_affinity_eV": -0.72}, "film": {"formula": "Cr2AlC", "space_group": "P6_3/mmc", "lattice_lengths_A": [2.824, 2.824, 12.603], "face": "(0001)", "cells_in_the_ending": 1, "outer_planes_before_relaxing": "Al, Cr at 2.1 Å", "on_the_relaxed_bare_face": "each element's outermost atom lies at a depth of 0.0 Å for Al, 2.1 Å for Cr and 3.1 Å for C", "note": "The lattice lengths are the unstrained crystal's, and the bare levels the strained film's.", "bare_work_function_eV": 4.55}, "fit": "12 cells of Cr₂AlC(0001) on 6 of KF(100), with [11-20] along [01-3], in 83.5 Å² and 180 atoms; the film is strained by +3.9% and −3.0% in the plane and −0.4% along its normal", "values": {"electron_barrier_eV": 3.3, "hole_barrier_eV": 5.1, "work_of_separation_J_per_m2": 0.4, "shortest_distance_across_A": 1.76, "interface_dipole_eV": 1.98}, "standard_errors": {"work_of_separation_J_per_m2": 0.02, "electron_barrier_eV": 0.29, "hole_barrier_eV": 0.29, "interface_dipole_eV": 0.37, "shortest_distance_across_A": 0.12}, "definitions": {"electron_barrier_eV": "The substrate's conduction edge less the Fermi level.", "hole_barrier_eV": "The Fermi level less the substrate's valence edge.", "work_of_separation_J_per_m2": "The energy to part the interface into two relaxed slabs, with the film still strained.", "shortest_distance_across_A": "The shortest distance between an atom of the substrate and one of the film.", "interface_dipole_eV": "How far joining raises the film's levels against the substrate's, from where a common vacuum level puts them.", "standard_errors": "Rough allowances for tied endings, a field in a slab, charge in r²SCAN's bands or a semimetal's gap on the k-mesh. They aren't statistical, and leave out the method's own error."}, "search": ["the learned potential PET-MAD, with D3's dispersion, relaxed 32 placings of 2 pairs of endings, and has a work of separation of 0.63 J/m² for this one", "KF ends, before relaxing and in one cell of its face, in KF, KF at 2.6 Å", "Cr₂AlC ends, before relaxing and in one cell of its face, in Al, Cr at 2.1 Å"], "other_endings": ["in the same DFT with Cr₂AlC ending in Cr, C at 1.1 Å, Cr at 2.1 Å, which ranks 0.01 J/m² behind: electron barrier 2.72 eV, hole barrier 5.68 eV, dipole +2.72 eV and work of separation 0.44 J/m², with a bare work function of 4.72 eV for Cr₂AlC and Cr–F nearest across (its joined cell's furthest atom, of F, moved 1.40 Å; less sure, for a rearranged joined cell)", "another pair of endings ties with the first, in this ranking or in the potential's alone, so its values could have come first"], "bonding": "shortest distance across 1.76 Å (Al–F, the film's atom first); contacts within 1.17 times their covalent radii and 0.7 Å of both atoms' shortest: Al–F 1.2 per nm² at 1.76 Å, Al–K 4.8 per nm² at 3.60–3.71 Å", "structure": {"cell_A": [[3.731, 7.462, 0.0], [-7.462, 7.462, 0.0], [0.0, 0.0, 43.2]], "symbols": "K F K F K F K F K F K F K F K F K F K F K F K F K F K F K F K F K F K F K F K F K F K F K F K F K F K F K F K F K F K F K F K F K F K F K F K F K F K F K F K F K F K F Cr C Cr Al Cr C Cr Al Cr C Cr Al Cr C Cr Al Cr C Cr Al Cr C Cr Al Cr C Cr Al Cr C Cr Al Cr C Cr Al Cr C Cr Al Cr C Cr Al Cr C Cr Al Cr C Cr Al Cr C Cr Al Cr C Cr Al Cr C Cr Al Cr C Cr Al Cr C Cr Al Cr C Cr Al Cr C Cr Al Cr C Cr Al Cr C Cr Al Cr C Cr Al Cr C Cr Al", "substrate_atoms": 84, "positions_from_the_learned_potential_A": [[0.0, 11.19, 6.68], [-1.87, 5.6, 6.71], [-1.86, 5.6, 9.33], [-3.73, 3.74, 9.32], [-3.73, 3.73, 11.97], [-1.87, 5.6, 11.97], [-1.87, 5.6, 14.61], [-3.73, 3.73, 14.61], [-3.73, 3.73, 17.25], [-1.87, 5.6, 17.25], [-1.87, 5.59, 19.89], [-0.04, 11.16, 19.97], [-3.62, 3.81, 22.63], [-1.87, 5.69, 22.46], [-3.73, 7.46, 6.68], [-1.87, 9.33, 6.71], [-1.86, 9.34, 9.33], [-3.73, 7.47, 9.32], [-3.73, 7.46, 11.97], [-1.87, 9.33, 11.97], [-1.87, 9.33, 14.61], [-3.73, 7.46, 14.61], [-3.73, 7.46, 17.25], [-1.87, 9.33, 17.25], [-1.87, 9.33, 19.8], [-3.71, 7.49, 19.97], [-3.88, 7.37, 22.64], [-2.0, 9.38, 24.03], [-3.73, 11.19, 6.68], [-1.87, 13.06, 6.71], [-5.59, 5.6, 9.33], [-3.73, 11.2, 9.32], [-3.73, 11.19, 11.97], [-1.87, 13.06, 11.97], [-1.87, 13.06, 14.61], [-3.73, 11.19, 14.61], [-3.73, 11.19, 17.25], [-1.87, 13.06, 17.25], [-1.88, 13.06, 19.88], [-3.7, 11.15, 19.95], [-3.82, 11.23, 22.61], [-1.89, 12.95, 22.46], [-3.73, 14.92, 6.68], [-5.6, 9.33, 6.71], [-5.59, 9.34, 9.33], [-7.46, 7.47, 9.32], [0.0, 0.0, 11.97], [-5.6, 9.33, 11.97], [-5.6, 9.33, 14.61], [0.0, 0.0, 14.61], [0.0, 0.0, 17.25], [-5.6, 9.33, 17.25], [-5.62, 9.32, 19.88], [3.72, 7.45, 19.91], [-0.0, 0.0, 22.57], [-5.57, 9.32, 22.46], [0.0, 3.73, 6.68], [1.87, 5.6, 6.71], [1.87, 5.6, 9.33], [0.0, 3.74, 9.32], [-0.0, 3.73, 11.97], [1.87, 5.6, 11.97], [1.87, 5.6, 14.61], [-0.0, 3.73, 14.61], [-0.0, 3.73, 17.25], [1.87, 5.6, 17.25], [1.87, 5.59, 19.88], [-0.01, 3.74, 19.9], [-0.02, 3.72, 22.55], [1.87, 5.58, 22.46], [0.0, 7.46, 6.68], [1.87, 9.33, 6.71], [-1.86, 1.87, 9.33], [0.0, 7.47, 9.32], [-0.0, 7.46, 11.97], [1.87, 9.33, 11.97], [-1.87, 1.87, 14.61], [-0.0, 7.46, 14.61], [-0.0, 7.46, 17.25], [-1.87, 1.87, 17.25], [-1.86, 1.86, 19.88], [-0.04, 7.5, 19.96], [0.11, 7.39, 22.62], [1.81, 9.34, 22.46], [-1.87, 6.03, 36.52], [-0.44, 5.19, 35.51], [-1.79, 4.36, 34.42], [-1.92, 6.0, 32.32], [-1.79, 4.36, 30.23], [-0.43, 5.2, 29.16], [-1.86, 6.01, 28.09], [-1.76, 4.36, 25.97], [-3.43, 8.52, 36.52], [-1.99, 7.68, 35.51], [-3.35, 6.85, 34.42], [-3.48, 8.49, 32.32], [-3.34, 6.86, 30.2], [-1.99, 7.69, 29.11], [-3.43, 8.52, 28.02], [-3.32, 6.84, 26.02], [-4.98, 11.0, 36.52], [-3.55, 10.17, 35.51], [-4.9, 9.33, 34.42], [-5.03, 10.98, 32.32], [-4.88, 9.33, 30.21], [-3.54, 10.17, 29.11], [-4.99, 11.02, 28.1], [-4.91, 9.38, 25.98], [0.93, 6.03, 36.52], [2.36, 5.19, 35.51], [1.0, 4.36, 34.42], [0.88, 6.0, 32.32], [1.01, 4.36, 30.23], [2.37, 5.2, 29.16], [0.93, 6.03, 28.1], [1.02, 4.39, 25.99], [-3.11, 3.54, 36.52], [-1.68, 2.71, 35.51], [0.69, 9.33, 34.42], [-3.16, 3.51, 32.32], [0.68, 9.33, 30.21], [-1.68, 2.71, 29.16], [-3.1, 3.54, 28.1], [0.78, 9.32, 26.0], [-4.67, 6.03, 36.52], [-3.23, 5.19, 35.51], [-0.86, 11.82, 34.42], [-4.72, 6.0, 32.32], [-0.87, 11.81, 30.21], [-3.23, 5.2, 29.16], [-4.67, 6.03, 28.1], [-0.82, 11.9, 26.01], [-6.22, 8.52, 36.52], [-4.79, 7.68, 35.51], [-6.15, 6.85, 34.42], [-6.27, 8.49, 32.32], [-6.13, 6.84, 30.22], [-4.78, 7.69, 29.13], [-6.23, 8.53, 28.1], [-6.11, 6.9, 25.99], [-0.32, 3.54, 36.52], [1.12, 2.71, 35.51], [-0.24, 1.87, 34.42], [-0.37, 3.51, 32.32], [-0.24, 1.87, 30.23], [1.12, 2.71, 29.17], [-0.32, 3.54, 28.11], [-0.19, 1.89, 25.99], [-0.63, 8.52, 36.52], [0.81, 7.68, 35.51], [-0.55, 6.85, 34.42], [-0.68, 8.49, 32.32], [-0.56, 6.86, 30.21], [0.81, 7.69, 29.14], [-0.63, 8.52, 28.03], [-0.49, 6.83, 26.01], [-2.18, 11.0, 36.52], [-0.75, 10.17, 35.51], [-2.11, 9.33, 34.42], [-2.23, 10.98, 32.32], [-2.1, 9.33, 30.18], [-0.75, 10.17, 29.11], [-2.18, 11.0, 28.03], [-2.08, 9.36, 25.79], [-3.74, 13.49, 36.52], [-2.3, 12.66, 35.51], [-3.66, 11.82, 34.42], [-3.79, 13.46, 32.32], [-3.65, 11.81, 30.21], [-2.3, 12.65, 29.14], [-3.74, 13.5, 28.1], [-3.65, 11.89, 26.01], [2.17, 8.52, 36.52], [-0.12, 0.22, 35.51], [2.25, 6.85, 34.42], [2.12, 8.49, 32.32], [2.25, 6.85, 30.22], [-0.12, 0.22, 29.17], [2.18, 8.52, 28.1], [2.29, 6.88, 25.99]], "relaxed_positions_A": [[0.0, 11.19, 6.68], [-1.87, 5.6, 6.71], [-1.86, 5.6, 9.33], [-3.73, 3.74, 9.32], [-3.73, 3.73, 11.97], [-1.87, 5.6, 11.97], [-1.87, 5.6, 14.61], [-3.73, 3.73, 14.61], [-3.73, 3.73, 17.25], [-1.87, 5.6, 17.25], [-1.87, 5.58, 19.86], [-0.04, 11.16, 19.93], [-3.6, 3.84, 22.62], [-1.85, 5.69, 22.37], [-3.73, 7.46, 6.68], [-1.87, 9.33, 6.71], [-1.86, 9.34, 9.33], [-3.73, 7.47, 9.32], [-3.73, 7.46, 11.97], [-1.87, 9.33, 11.97], [-1.87, 9.33, 14.61], [-3.73, 7.46, 14.61], [-3.73, 7.46, 17.25], [-1.87, 9.33, 17.25], [-1.87, 9.32, 19.8], [-3.7, 7.49, 19.92], [-3.87, 7.35, 22.61], [-1.94, 9.43, 24.25], [-3.73, 11.19, 6.68], [-1.87, 13.06, 6.71], [-5.59, 5.6, 9.33], [-3.73, 11.2, 9.32], [-3.73, 11.19, 11.97], [-1.87, 13.06, 11.97], [-1.87, 13.06, 14.61], [-3.73, 11.19, 14.61], [-3.73, 11.19, 17.25], [-1.87, 13.06, 17.25], [-1.87, 13.07, 19.86], [-3.69, 11.15, 19.91], [-3.82, 11.26, 22.6], [-1.88, 12.96, 22.37], [-3.73, 14.92, 6.68], [-5.6, 9.33, 6.71], [-5.59, 9.34, 9.33], [-7.46, 7.47, 9.32], [0.0, 0.0, 11.97], [-5.6, 9.33, 11.97], [-5.6, 9.33, 14.61], [0.0, 0.0, 14.61], [0.0, 0.0, 17.25], [-5.6, 9.33, 17.25], [-5.61, 9.33, 19.86], [3.73, 7.45, 19.86], [-0.0, 0.01, 22.54], [-5.54, 9.31, 22.38], [0.0, 3.73, 6.68], [1.87, 5.6, 6.71], [1.87, 5.6, 9.33], [0.0, 3.74, 9.32], [0.0, 3.73, 11.97], [1.87, 5.6, 11.97], [1.87, 5.6, 14.61], [0.0, 3.73, 14.61], [0.0, 3.73, 17.25], [1.87, 5.6, 17.25], [1.87, 5.59, 19.85], [-0.0, 3.73, 19.86], [-0.0, 3.7, 22.53], [1.87, 5.58, 22.36], [0.0, 7.46, 6.68], [1.87, 9.33, 6.71], [-1.86, 1.87, 9.33], [0.0, 7.47, 9.32], [0.0, 7.46, 11.97], [1.87, 9.33, 11.97], [-1.87, 1.87, 14.61], [0.0, 7.46, 14.61], [0.0, 7.46, 17.25], [-1.87, 1.87, 17.25], [-1.86, 1.86, 19.86], [-0.04, 7.49, 19.91], [0.11, 7.37, 22.59], [1.8, 9.33, 22.37], [-1.89, 6.03, 36.57], [-0.45, 5.19, 35.56], [-1.81, 4.36, 34.47], [-1.94, 6.0, 32.37], [-1.8, 4.36, 30.3], [-0.44, 5.2, 29.24], [-1.88, 6.01, 28.17], [-1.78, 4.37, 26.07], [-3.44, 8.52, 36.57], [-2.0, 7.68, 35.56], [-3.36, 6.85, 34.47], [-3.49, 8.49, 32.37], [-3.34, 6.86, 30.3], [-1.99, 7.68, 29.2], [-3.44, 8.52, 28.13], [-3.34, 6.83, 26.12], [-4.99, 11.0, 36.57], [-3.56, 10.17, 35.56], [-4.92, 9.33, 34.47], [-5.04, 10.98, 32.37], [-4.89, 9.34, 30.3], [-3.54, 10.17, 29.22], [-4.99, 11.01, 28.2], [-4.92, 9.38, 26.12], [0.91, 6.03, 36.57], [2.35, 5.19, 35.56], [0.99, 4.36, 34.47], [0.86, 6.0, 32.37], [1.01, 4.37, 30.31], [2.37, 5.2, 29.26], [0.92, 6.03, 28.19], [1.04, 4.38, 26.13], [-3.13, 3.54, 36.57], [-1.69, 2.71, 35.56], [0.68, 9.33, 34.47], [-3.18, 3.51, 32.37], [0.68, 9.33, 30.29], [-1.68, 2.71, 29.25], [-3.12, 3.54, 28.17], [0.82, 9.31, 26.12], [-4.68, 6.03, 36.57], [-3.25, 5.19, 35.56], [-0.88, 11.82, 34.47], [-4.73, 6.0, 32.37], [-0.86, 11.81, 30.3], [-3.24, 5.2, 29.24], [-4.69, 6.04, 28.2], [-0.83, 11.96, 26.14], [-6.24, 8.52, 36.57], [-4.8, 7.68, 35.56], [-6.16, 6.85, 34.47], [-6.29, 8.49, 32.37], [-6.14, 6.86, 30.32], [-4.79, 7.7, 29.25], [-6.24, 8.53, 28.2], [-6.1, 6.91, 26.16], [-0.33, 3.54, 36.57], [1.1, 2.71, 35.56], [-0.25, 1.87, 34.47], [-0.38, 3.51, 32.37], [-0.24, 1.88, 30.32], [1.11, 2.71, 29.26], [-0.33, 3.54, 28.19], [-0.19, 1.9, 26.13], [-0.64, 8.52, 36.57], [0.79, 7.68, 35.56], [-0.56, 6.85, 34.47], [-0.69, 8.49, 32.37], [-0.56, 6.86, 30.29], [0.8, 7.69, 29.23], [-0.64, 8.52, 28.12], [-0.47, 6.82, 26.11], [-2.2, 11.0, 36.57], [-0.76, 10.17, 35.56], [-2.12, 9.33, 34.47], [-2.25, 10.98, 32.37], [-2.1, 9.33, 30.27], [-0.75, 10.17, 29.2], [-2.19, 11.01, 28.13], [-2.08, 9.36, 26.0], [-3.75, 13.49, 36.57], [-2.32, 12.65, 35.56], [-3.67, 11.82, 34.47], [-3.8, 13.46, 32.37], [-3.64, 11.82, 30.31], [-2.3, 12.65, 29.25], [-3.75, 13.49, 28.2], [-3.64, 11.89, 26.14], [2.16, 8.52, 36.57], [-0.14, 0.22, 35.56], [2.23, 6.85, 34.47], [2.11, 8.49, 32.37], [2.25, 6.85, 30.31], [-0.12, 0.22, 29.26], [2.17, 8.51, 28.19], [2.31, 6.87, 26.13]], "largest_force_eV_per_A": 0.029}, "notes_on_the_results": {"warnings": ["The joined cell has rearranged, moving an atom of F in KF by 1.7 Å, and another search could end elsewhere."]}, "run_times": ["structure search with the learned potential PET-MAD and D3 (180 atoms): 282 s on 16 vCPUs (AMD EPYC).", "r²SCAN+rVV10 potentials and edges of a bulk crystal in our DFT code (2 atoms): 5 s on 16 vCPUs (AMD EPYC).", "HSE06 band edges of a bulk crystal in our DFT code (2 atoms): 5 s on 16 vCPUs (AMD EPYC).", "r²SCAN+rVV10 relaxation of a slab in our DFT code, 5 runs (84 to 180 atoms): 49 to 860 s each on 16 vCPUs (AMD EPYC, Intel Xeon).", "r²SCAN+rVV10 single point of a slab in our DFT code, 5 runs (84 to 180 atoms): 94 to 545 s each on 16 vCPUs (AMD EPYC, Intel Xeon)."]}